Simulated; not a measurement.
{"reaction": "TiBr4 + N2H4 → Ti(NH2NH)Br3 + HBr", "what": "Protolysis in the gas: the NH2NH of N2H4 takes the place of Br on Ti, and that leaves with its H.", "about": "One reaction of two uncharged molecules in the gas. The first is a precursor for atomic layer or chemical vapour deposition, a fragment of one or the product of its earlier exchanges, and the other a co-reactant, etchant, by-product or radical that it may meet. Such reactions run where doses overlap, and are only analogues of those on a surface. The reaction was listed by rule, so the same pair may react faster in another way, and its molecules may never have been made. Each is taken as a monomer, though some, such as BH3 and many of Al's, dimerise. Formulas show which atoms are joined, and no multiple bonds.", "method": {"program": "PySCF 2.15.1, in Gaussian basis sets with density fitting. Elements beyond Kr have scalar-relativistic core potentials, and lighter ones no relativity.", "search": "The learned potential OrbMol-v2 searched each molecule's shapes, conformers and spins. It sought the path from random guesses with the bonds half made, and by drawing the free molecules together, and followed each saddle down on both sides. Isomers of one complex are taken to interconvert freely.", "structures": "The lowest few forms of each molecule and the lowest path's saddles were relaxed in ωB97X-D3(BJ), in def2-TZVP with def2-SVP on C and H. So were that path's intermediates, and the reactants' complex and the deepest one where the potential binds them by over 34 kJ/mol, in one whole spin. That functional also gave the harmonic vibrations (by finite differences), the dipoles, the Mayer bond orders and the Hirshfeld charges, whose free atoms are spherical, spin-restricted Hartree–Fock ones.", "energies": "Single points on those structures in def2-TZVPD, with no counterpoise correction. ωB97M-V is the main method, and each molecule has the spin that is lowest in it. Open shells are unrestricted, and so is a singlet saddle, pair's complex or molecule with a partly filled d shell, where ωB97X-D3(BJ) finds that lower. Those states were tested for stability only in that functional, from which the others start. The d⁰ molecules of Cr, Ru and Os were tested too, unless a doubt says otherwise, but are taken as open shells only where all four functionals prefer that by 8 kJ/mol or more, since exact exchange favours it. Other singlet molecules are restricted and untested. r²SCAN has no exact exchange, and usually puts barriers too low. Spin–orbit coupling is left out, but for the levels of free O, OH and halogen atoms, which are from separate first-order PBE0 runs in our DFT code.", "CCSD(T)": "On restricted Hartree–Fock orbitals with a frozen core, in def2-TZVPP, plus MP2's change on going to def2-QZVPP. It isn't extrapolated to a complete basis. Transition metals' outer s and p shells, and the d shells of Ga to Br and In to I, are correlated in these valence bases with no counterpoise correction, which overbinds their saddles and complexes (by up to 26 kJ/mol, or 39%, in a few tests in MP2).", "thermal_terms": "Ideal gases at 1 bar, of rigid rotors with unscaled harmonic vibrations, each in one conformer. The entropy of modes under about 100 cm⁻¹ is damped by Grimme's formula. All the methods share these terms.", "rates": "Transition-state theory from the free reactants over each saddle, with Eckart's tunnelling. That is in series with their meeting, as hard spheres 5 Å across, and with the products' parting, by detailed balance with such a meeting (or for a single product, with its falling apart at kT/h). They're forward rates, in the limit of high pressure, with any complex in a steady state. An error of 10 kJ/mol changes one eightfold at 300 °C. The shared entropies' error can be tenfold too, and isn't in the spread."}, "known_errors": ["Against measurements on small molecules, ωB97M-V missed three of our five marks. Its reaction enthalpies are off by 7 kJ/mol on average (8%) in 27 cases with no transition metal, which passed, and by 20 (24%) in 14 with one, which missed. Its 16 rates of abstraction are off threefold on average, which passed. Its 12 other rates are off twentyfold, and their changes between like cases by 106%, which missed. The worst are its only two of transition metals: Ti(NMe2)4 with NH3 is ten million times too slow, for no known reason, and Fe(CO)4 with H2, which changes spin, 20,000 times too fast. Its 20 activation energies are off by 7 kJ/mol (42%), which missed. In that order CCSD(T), which lacks that Ti case, is off by 6%, 16%, elevenfold, eightfold and 21%. Four more cases have no calculated rate. Nearly all the rates are of silanes and germanes, and none is of Mo, W, Ru, Rh or Ir, nor of an exchange between centres, a silylation, an addition to an oxo or a transfer of O.", "In 47 random cases with a rate, most of them small, a separate search from other random starts gave one over ten times higher in 1 (2%), by 300,000 times, and over ten times lower in 2.", "DFT refines only the potential's lowest saddle for a stage, unless that fails. "], "molecules": {"TiBr4": {"spin": "singlet", "reacting_bonds": ["Ti–Br 2.30 Å, order 1.24"], "dipole_D": 0.0, "symmetry_number": 12}, "N2H4": {"spin": "singlet", "reacting_bonds": ["H–N 1.02 Å, order 0.99"], "dipole_D": 2.04, "symmetry_number": 2}, "Ti(NH2NH)Br3": {"spin": "singlet", "reacting_bonds": ["Ti–N 1.83 Å, order 1.06; summed over that group's 2 donor atoms, 1.52"], "dipole_D": 5.8, "symmetry_number": 1}, "HBr": {"spin": "singlet", "reacting_bonds": ["H–Br 1.42 Å, order 0.99"], "dipole_D": 0.95, "symmetry_number": 1}}, "reaction_enthalpy_at_298_K_kJ_mol": {"ωB97M-V": -8.8, "PW6B95-D3(BJ)": 1.1, "PBE0-D3(BJ)": -0.3, "r²SCAN-D4": 2.2, "CCSD(T)": -0.4, "range": "11.0 kJ/mol, of values near zero", "signs": "differ"}, "of_which_zero_point_kJ_mol": -12.7, "reaction_entropy_at_298_K_J_mol_K": -0.4, "ωB97M-V_reaction_free_energy_at_1_bar_kJ_mol": {"100 °C": -8.9, "200 °C": -9.5, "300 °C": -10.4, "400 °C": -11.5}, "paths": [{"whole_spin": "singlet", "tries": 274, "path": "The lowest found. A lower one may exist.", "stages": [{"no_saddle_in_DFT": "The potential has one between the reactants' complex and an intermediate. DFT converged no saddle from it.", "electronic_energy_of_the_potentials_saddle_over_the_free_reactants_kJ_mol": {"ωB97M-V": -4.3, "PW6B95-D3(BJ)": -0.1, "PBE0-D3(BJ)": -13.3, "r²SCAN-D4": -14.6, "range": "14.5 kJ/mol, 180% of their mean size", "signs": "too near zero to tell"}}, {"saddle_between": "an intermediate that of the reacting bonds has only the old H–N and the new Ti–N and the products' complex, by descents in DFT", "imaginary_mode_cm-1": "584i", "enthalpy_over_the_free_reactants_at_298_K_kJ_mol": {"ωB97M-V": -11.4, "PW6B95-D3(BJ)": -7.0, "PBE0-D3(BJ)": -23.9, "r²SCAN-D4": -26.4, "CCSD(T)": -7.2, "range": "19.4 kJ/mol, 128% of their mean size", "signs": "agree"}, "of_which_zero_point_kJ_mol": -8.8, "entropy_at_298_K_J_mol_K": -154.3, "parting": ["Ti–Br 4.23 Å, order 0.04", "H–N 1.28 Å, order 0.41"], "forming": ["Ti–N 1.97 Å, order 0.81; summed over that group's 2 donor atoms, 1.36", "H–Br 1.69 Å, order 0.61"], "charge_on_the_first_reactants_atoms_e": -0.34, "structure_Å": "Ti 0.00 0.00 0.00; Br -1.96 -1.25 -0.23; Br 0.61 1.94 -3.71; Br 1.74 -1.14 -0.98; Br 0.20 0.42 2.29; N -0.65 1.48 -1.12; H -1.47 2.04 -0.91; H -0.34 1.55 -2.36; N 0.55 1.95 -0.54; H 1.22 2.16 -1.30; H 0.45 2.71 0.13"}], "lowest_complexes_found": [{"what": "the reactants' complex", "enthalpy_over_the_free_reactants_at_298_K_kJ_mol": {"ωB97M-V": -80.8, "PW6B95-D3(BJ)": -81.8, "PBE0-D3(BJ)": -80.2, "r²SCAN-D4": -75.0, "range": "6.8 kJ/mol, 9% of their mean size", "signs": "agree"}, "entropy_at_298_K_J_mol_K": -168.1, "parting": ["Ti–Br 2.46 Å, order 0.97", "H–N 1.01 Å, order 0.93"], "forming": ["Ti–N 2.17 Å, order 0.45; summed over that group's 2 donor atoms, 0.89", "H–Br 2.76 Å, order 0.02"], "charge_on_the_first_reactants_atoms_e": -0.43}, {"what": "an intermediate that of the reacting bonds has only the old H–N and the new Ti–N", "enthalpy_over_the_free_reactants_at_298_K_kJ_mol": {"ωB97M-V": -4.5, "PW6B95-D3(BJ)": -1.0, "PBE0-D3(BJ)": -15.8, "r²SCAN-D4": -16.7, "range": "15.7 kJ/mol, 165% of their mean size", "signs": "too near zero to tell"}, "entropy_at_298_K_J_mol_K": -153.2, "parting": ["Ti–Br 4.22 Å, order 0.04", "H–N 1.08 Å, order 0.78"], "forming": ["Ti–N 2.05 Å, order 0.65; summed over that group's 2 donor atoms, 1.29", "H–Br 2.09 Å, order 0.29"], "other_bonds_between_the_two": ["Br–H 2.11 Å, order 0.28"], "charge_on_the_first_reactants_atoms_e": -0.39}]}], "rates": {"°C": [100, 200, 300, 400], "log10_rate_constant_cm3_per_molecule_and_s": {"ωB97M-V": [-12.9, -13.1, -13.2, -13.2], "PW6B95-D3(BJ)": [-13.5, -13.6, -13.6, -13.6], "PBE0-D3(BJ)": [-11.2, -11.7, -12.1, -12.3], "r²SCAN-D4": [-10.9, -11.5, -11.8, -12.1], "CCSD(T)": [-13.5, -13.6, -13.6, -13.6], "range": [2.6, 2.1, 1.8, 1.5]}, "ωB97M-V_log10_chance_per_collision": [-3.5, -3.8, -3.9, -4.0], "ωB97M-V_limited_at_300_°C_by": "a saddle", "ωB97M-V_tunnelling_factor_at_the_highest_saddle": [1.0, 1.0, 1.0, 1.0]}, "doubts": ["Some of these results are doubtful; see the notes after them."], "notes_on_the_results": {"doubts": ["A stage of the singlet path has no saddle in DFT, and its rate takes that stage to be no bottleneck."]}, "run_times": ["search over shapes, conformers and spins, with the learned potential OrbMol-v2, 4 runs (2 to 9 atoms): 14 to 35 s each on 4 vCPUs (AMD EPYC, Intel Xeon).", "ωB97X-D3(BJ) relaxations and vibrations, and single points in four functionals, in PySCF, 2 runs (5 to 9 atoms): 581 to 1,065 s each on 8 vCPUs (AMD EPYC).", "ωB97X-D3(BJ) relaxations and vibrations, and single points in four functionals, in PySCF, 2 runs (2 to 6 atoms): 10 to 35 s each on 4 vCPUs (AMD EPYC).", "search for a reaction's path, with the learned potential OrbMol-v2, 2 runs (11 atoms): 284 to 329 s each on 16 vCPUs (AMD EPYC, Intel Xeon).", "ωB97X-D3(BJ) saddle search and vibrations, and single points in four functionals, in PySCF, 2 runs (11 atoms): 3,026 to 3,884 s each on 16 vCPUs (AMD EPYC).", "ωB97X-D3(BJ) relaxation of a complex, its vibrations, and single points in four functionals, in PySCF, 2 runs (11 atoms): 1,339 to 1,613 s each on 16 vCPUs (AMD EPYC).", "CCSD(T) in a triple-zeta basis, and MP2 in that and a quadruple-zeta one, in PySCF (11 atoms): 3,661 s on 32 vCPUs (AMD EPYC).", "CCSD(T) in a triple-zeta basis, and MP2 in that and a quadruple-zeta one, in PySCF, 2 runs (5 to 9 atoms): 996 to 1,632 s each on 16 vCPUs (AMD EPYC).", "CCSD(T) in a triple-zeta basis, and MP2 in that and a quadruple-zeta one, in PySCF, 2 runs (2 to 6 atoms): 6 to 22 s each on 4 vCPUs (AMD EPYC)."]}